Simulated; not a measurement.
{"material": "P6₃mc ZnS(0001)A [4H polytype] on R-3m GeSb₂Te₄(0001)", "family": "junctions of semiconductors and insulators", "design": {"substrate": "GeSb2Te4", "film": "ZnS P6_3mc", "fit": 1}, "method": "One abrupt interface between two stoichiometric slabs in vacuum, at 0 K, with the film strained to the substrate. Indices are on the axes of each space group's standard setting. Each crystal was relaxed beforehand in r²SCAN+rVV10 in VASP. The learned potential PET-MAD ranked its faces and endings, and with D3 chose the arrangement, and but for magnetic metals and some other magnets set the film's thinning and inner displacements and each slab's far face, which DFT holds as they are. r²SCAN+rVV10 in our DFT code (PAW, 480 eV, dipole correction) relaxed up to 6 Å on each side of the interface, and the same atoms of each slab alone, for up to three pairs of endings. The values are those of the pair with the highest work of separation less the cost of its two cuts, which is the potential's less what the bare slabs gain in DFT. Band edges are those of the unstrained bulk crystals in HSE06, plus any spin–orbit shift, lined up by the atoms' potentials in each slab's middle, and followed to the interface along any field there. The spin–orbit shifts of GeSb₂Te₄ are HSE06's own, on that build. They're how far the whole zone's edges move, against the mean potential, when the coupling is turned on. The spin–orbit shifts of ZnS are from r²SCAN in VASP.", "check_against_measurements": {"summary": "The valence offsets were compared with published measurements on 103 pairs, whatever face was measured, and the conduction offsets on 40, many of them derived from measured gaps. They were 0.91 and 0.93 eV off (root mean square). Half of the valence offsets were within 0.38 eV, but 19 missed by over 1 eV, and the worst by 3.9 eV. Sorted afterwards, those with a face that is said to be made neutral by a partly filled plane, or with a warning of a field, did no better than predicting no change, and those with a gap of over 6 eV were about 1.2 eV off. The work and the dipole are unchecked. About a fifth of the library was added after this comparison: most of its magnets, ordered alloys and semimetals, every crystal of over 24 atoms, and those with Pr, Nd or a noble gas.", "properties": {"valence offset": {"bar": "missed, with a mean error in a change of 0.92 eV, against a bar of 0.35 and 1.76 for predicting no change", "least_change_taken_as_resolved": "0.95 eV"}, "conduction offset": {"bar": "missed, with a mean error in a change of 0.70 eV, against a bar of 0.35 and 1.42 for predicting no change", "least_change_taken_as_resolved": "0.95 eV"}}}, "known_limit": "Our DFT code often warns that a k-mesh, which is shifted off Γ, lacks the crystal's symmetry. For 107 bulk crystals with that warning, the HSE06 gaps were within 0.1 eV of VASP's. Its effect on the slabs is untested.", "warnings": ["GeSb₂Te₄ is a small ordered cell, which stands for a crystal whose mixed atoms are usually disordered. Its gap and band edges may differ from a random one's by a few tenths of an eV.", "Nothing tests how far the two crystals would react in time, or whether this interface could be grown. Other faces, endings or oxygen contents can give very different values."], "caution": "Some of these results are doubtful; see the notes after them.", "substrate": {"formula": "GeSb2Te4", "space_group": "R-3m", "lattice_lengths_A": [4.26, 4.26, 41.25], "face": "(0001)", "cells_in_the_ending": 1, "outer_planes_before_relaxing": "Te, Sb at 1.7 Å", "on_the_relaxed_bare_face": "each element's outermost atom lies at a depth of 0.0 Å for Te, 1.7 Å for Sb and 5.4 Å for Ge", "hse06_gap_eV": 0.12, "r2scan_rvv10_gap_without_spin_orbit_coupling_eV": 0.31, "spin_orbit_coupling_included": true, "bare_ionisation_energy_eV": 4.57, "bare_electron_affinity_eV": 4.44}, "film": {"formula": "ZnS", "space_group": "P6_3mc", "lattice_lengths_A": [3.796, 3.796, 12.425], "face": "(0001)A", "cells_in_the_ending": 4, "outer_planes_before_relaxing": "S, Zn₄ at 2.3 Å", "on_the_relaxed_bare_face": "each element's outermost atom lies at a depth of 0.0 Å for S and 1.5 Å for Zn", "note": "The lattice lengths are the unstrained crystal's, and the bare levels the strained film's.", "hse06_gap_eV": 3.44, "r2scan_rvv10_gap_without_spin_orbit_coupling_eV": 2.73, "spin_orbit_coupling_included": true, "bare_ionisation_energy_eV": 6.87, "bare_electron_affinity_eV": 3.43}, "fit": "4 cells of ZnS(0001)A on 3 of GeSb₂Te₄(0001), with [2-1-10] along [10-10], in 47.1 Å² and 106 atoms; the film is strained by −2.8% and −2.8% in the plane and +1.9% along its normal", "values": {"valence_offset_eV": -1.94, "conduction_offset_eV": 1.38, "work_of_separation_J_per_m2": 0.2, "shortest_distance_across_A": 2.52, "interface_dipole_eV": 0.36, "alignment": "straddling (type I), with the lower conduction edge in GeSb₂Te₄ and the higher valence edge in GeSb₂Te₄"}, "standard_errors": {"interface_dipole_eV": 0.03}, "definitions": {"valence_offset_eV": "The film's valence edge less the substrate's.", "conduction_offset_eV": "The film's conduction edge less the substrate's.", "work_of_separation_J_per_m2": "The energy to part the interface into two relaxed slabs, with the film still strained.", "shortest_distance_across_A": "The shortest distance between an atom of the substrate and one of the film.", "interface_dipole_eV": "How far joining raises the film's levels against the substrate's, from where a common vacuum level puts them.", "standard_errors": "Rough allowances for tied endings, a field in a slab, charge in r²SCAN's bands or a semimetal's gap on the k-mesh. They aren't statistical, and leave out the method's own error."}, "search": ["the learned potential PET-MAD, with D3's dispersion, relaxed 32 placings of 2 pairs of endings, and has a work of separation of 0.22 J/m² for this one", "GeSb₂Te₄ ends, before relaxing and in one cell of its face, in Te, Sb at 1.7 Å", "ZnS(0001)A is made neutral by a partly filled outer plane, and ends, before relaxing and in 4 cells of its face, in S, Zn₄ at 2.3 Å", "this ZnS is the 4H polytype, with four planes of anions to a repeat"], "other_endings": ["in the same DFT with ZnS ending in another arrangement of the same planes, which ranks 0.01 J/m² behind: valence offset −1.93 eV, conduction offset +1.38 eV, dipole +0.42 eV and work of separation 0.20 J/m², with a bare ionisation energy of 6.92 eV for ZnS and S–Sb nearest across (its joined cell's furthest atom, of Sb, moved 1.25 Å; less sure, for a field in a slab, a rearranged joined cell and a rearranged bare slab)", "another pair of endings ties with the first, in this ranking or in the potential's alone, so its values could have come first"], "bonding": "shortest distance across 2.52 Å (S–Sb, the film's atom first); contacts within 1.17 times their covalent radii and 0.7 Å of both atoms' shortest: S–Sb 4.2 per nm² at 2.52–2.76 Å, Zn–Te 6.4 per nm² at 2.58–2.80 Å", "structure": {"cell_A": [[0.0, 7.378, 0.0], [-6.39, -3.689, 0.0], [0.0, 0.0, 64.0]], "symbols": "Te Sb Te Ge Te Sb Te Te Sb Te Ge Te Sb Te Te Sb Te Ge Te Sb Te Te Sb Te Ge Te Sb Te Te Sb Te Ge Te Sb Te Te Sb Te Ge Te Sb Te S S S Zn Zn Zn Zn S S S S Zn Zn Zn Zn S S S S Zn Zn Zn Zn S S S S Zn Zn Zn Zn S S S S Zn Zn Zn Zn S S S S Zn Zn Zn Zn S S S S Zn Zn Zn Zn S S S S Zn Zn Zn Zn S", "substrate_atoms": 42, "positions_from_the_learned_potential_A": [[-4.26, 2.46, 6.77], [-2.12, 1.23, 8.47], [-4.26, 0.0, 10.48], [-4.26, 2.46, 12.14], [-2.13, 1.23, 13.83], [-2.13, 3.69, 15.84], [-4.26, 2.46, 17.54], [-2.13, 1.23, 20.49], [-4.26, 0.0, 22.19], [-4.26, 2.46, 24.2], [-2.13, 1.23, 25.89], [-2.0, 3.62, 27.86], [-3.7, 1.67, 30.48], [-1.12, 1.14, 31.66], [-6.39, -1.23, 6.77], [-4.25, 4.92, 8.47], [-6.39, -3.69, 10.48], [-6.39, -1.23, 12.14], [-4.26, 4.92, 13.83], [-4.26, -0.0, 15.84], [-6.39, -1.23, 17.54], [-4.26, -2.46, 20.49], [-6.39, -3.69, 22.19], [-6.39, -1.23, 24.2], [-4.26, -2.46, 25.89], [-4.28, 0.01, 27.28], [-6.19, -0.91, 29.84], [-3.93, 4.17, 31.56], [-2.13, 6.15, 6.77], [-6.38, 1.23, 8.47], [-2.13, 3.69, 10.48], [-2.13, 6.15, 12.14], [-0.0, 4.92, 13.83], [-0.0, 7.38, 15.84], [-2.13, 6.15, 17.54], [-0.0, 4.92, 20.49], [-2.13, 3.69, 22.19], [-2.13, -1.23, 24.2], [-0.0, 4.92, 25.89], [-0.07, -0.03, 27.67], [-2.17, -1.23, 29.25], [-0.37, 5.19, 31.28], [-0.91, 1.8, 57.23], [-0.91, 5.41, 57.23], [-4.04, 3.61, 57.22], [-5.35, -2.27, 56.24], [-5.35, 2.11, 56.24], [-1.95, 3.61, 56.28], [-1.55, -0.08, 56.23], [-5.14, -1.91, 53.98], [-5.14, 1.75, 53.97], [-1.95, 3.61, 53.95], [-1.97, -0.08, 53.97], [-6.23, -0.08, 53.12], [-6.21, 3.61, 53.12], [-3.01, 5.44, 53.12], [-3.01, 1.78, 53.12], [-6.21, -0.08, 50.8], [-6.21, 3.61, 50.8], [-3.01, 5.45, 50.8], [-3.01, 1.76, 50.8], [-5.14, -1.92, 49.95], [-5.14, 1.76, 49.95], [-1.95, 3.61, 49.95], [-1.95, -0.08, 49.95], [-5.14, -1.92, 47.64], [-5.14, 1.77, 47.64], [-1.95, 3.61, 47.64], [-1.95, -0.08, 47.64], [-0.88, 1.77, 46.79], [-0.88, 5.46, 46.79], [-4.08, 3.61, 46.79], [-4.08, -0.08, 46.79], [-0.88, 1.76, 44.47], [-0.88, 5.45, 44.47], [-4.08, 3.61, 44.47], [-4.08, -0.08, 44.47], [-5.14, -1.93, 43.62], [-5.14, 1.76, 43.62], [-1.95, 3.61, 43.62], [-1.95, -0.08, 43.62], [-5.14, -1.92, 41.31], [-5.14, 1.77, 41.31], [-1.95, 3.61, 41.31], [-1.95, -0.08, 41.31], [-6.21, -0.08, 40.46], [-6.21, 3.61, 40.46], [-3.01, 5.45, 40.46], [-3.01, 1.76, 40.46], [-6.2, -0.05, 38.14], [-6.21, 3.61, 38.15], [-3.02, 5.44, 38.15], [-3.0, 1.76, 38.12], [-5.15, -1.92, 37.34], [-5.13, 1.79, 37.28], [-1.93, 3.61, 37.29], [-1.94, -0.11, 37.3], [-5.17, -1.9, 35.04], [-5.13, 1.84, 34.95], [-1.93, 3.62, 34.97], [-1.94, -0.17, 34.98], [-0.91, 1.75, 34.21], [-0.84, 5.4, 34.02], [-4.06, 3.69, 34.08], [-4.1, -0.05, 34.22], [-4.24, -0.27, 31.96]], "relaxed_positions_A": [[-4.26, 2.46, 6.77], [-2.12, 1.23, 8.47], [-4.26, 0.0, 10.48], [-4.26, 2.46, 12.14], [-2.13, 1.23, 13.83], [-2.13, 3.69, 15.84], [-4.26, 2.46, 17.54], [-2.13, 1.23, 20.49], [-4.26, 0.0, 22.19], [-4.26, 2.46, 24.2], [-2.13, 1.23, 25.89], [-1.95, 3.58, 27.9], [-3.74, 1.78, 30.5], [-1.15, 1.19, 31.67], [-6.39, -1.23, 6.77], [-4.25, 4.92, 8.47], [-6.39, -3.69, 10.48], [-6.39, -1.23, 12.14], [-4.26, 4.92, 13.83], [-4.26, 0.0, 15.84], [-6.39, -1.23, 17.54], [-4.26, -2.46, 20.49], [-6.39, -3.69, 22.19], [-6.39, -1.23, 24.2], [-4.26, -2.46, 25.89], [-4.26, -0.0, 27.27], [-6.05, -0.84, 30.05], [-3.86, 4.25, 31.61], [-2.13, 6.15, 6.77], [-6.38, 1.23, 8.47], [-2.13, 3.69, 10.48], [-2.13, 6.15, 12.14], [0.0, 4.92, 13.83], [0.0, 7.38, 15.84], [-2.13, 6.15, 17.54], [0.0, 4.92, 20.49], [-2.13, 3.69, 22.19], [-2.13, -1.23, 24.2], [0.0, 4.92, 25.89], [-0.05, -0.05, 27.68], [-2.17, -1.26, 29.19], [-0.36, 5.3, 31.3], [-0.91, 1.81, 57.25], [-0.91, 5.42, 57.25], [-4.04, 3.62, 57.25], [-5.35, -2.26, 56.26], [-5.35, 2.12, 56.26], [-1.95, 3.62, 56.3], [-1.55, -0.07, 56.26], [-5.14, -1.9, 54.0], [-5.14, 1.76, 54.0], [-1.95, 3.62, 53.97], [-1.97, -0.07, 54.0], [-6.23, -0.07, 53.14], [-6.21, 3.62, 53.14], [-3.01, 5.44, 53.14], [-3.01, 1.79, 53.14], [-6.21, -0.07, 50.83], [-6.21, 3.62, 50.83], [-3.01, 5.46, 50.83], [-3.01, 1.77, 50.83], [-5.14, -1.92, 49.98], [-5.14, 1.77, 49.98], [-1.95, 3.62, 49.98], [-1.95, -0.07, 49.98], [-5.15, -1.91, 47.66], [-5.15, 1.77, 47.66], [-1.95, 3.62, 47.66], [-1.95, -0.07, 47.66], [-0.89, 1.77, 46.82], [-0.89, 5.46, 46.82], [-4.08, 3.62, 46.82], [-4.08, -0.07, 46.82], [-0.89, 1.77, 44.5], [-0.89, 5.46, 44.5], [-4.08, 3.62, 44.5], [-4.08, -0.07, 44.5], [-5.15, -1.92, 43.65], [-5.15, 1.77, 43.65], [-1.95, 3.62, 43.65], [-1.95, -0.07, 43.65], [-5.14, -1.92, 41.34], [-5.14, 1.77, 41.34], [-1.95, 3.62, 41.34], [-1.95, -0.07, 41.34], [-6.21, -0.07, 40.49], [-6.21, 3.62, 40.49], [-3.01, 5.46, 40.49], [-3.01, 1.77, 40.49], [-6.2, -0.04, 38.17], [-6.22, 3.62, 38.18], [-3.02, 5.45, 38.18], [-3.0, 1.76, 38.15], [-5.16, -1.91, 37.36], [-5.14, 1.8, 37.31], [-1.93, 3.62, 37.32], [-1.95, -0.1, 37.31], [-5.19, -1.9, 35.06], [-5.14, 1.86, 34.99], [-1.94, 3.64, 35.0], [-1.97, -0.15, 34.99], [-0.93, 1.76, 34.22], [-0.85, 5.42, 34.05], [-4.07, 3.7, 34.13], [-4.14, -0.04, 34.25], [-4.17, -0.21, 31.97]], "largest_force_eV_per_A": 0.074}, "notes_on_the_results": {"warnings": ["Spin–orbit coupling may close or invert GeSb₂Te₄'s gap, so its edges may be out by a few tenths of an eV.", "The slab of ZnS carries a field, by which its levels are put 0.29 eV lower at the interface than in its middle. The values are less sure for that.", "ZnS's bare levels, and so the dipole, are those of its partly filled plane, and may be far from a real surface's. So may the line-up, where the crystals hardly bond.", "The joined cell has rearranged, moving an atom of Sb in GeSb₂Te₄ by 1.2 Å, and another search could end elsewhere.", "Alone, the slab of ZnS has rearranged, moving an atom of S by 2.2 Å. Its bare levels are that slab's, and the work is measured against it.", "The comparison with measurements had no search of the whole zone, and took every spin–orbit shift from r²SCAN, so it doesn't test how the edges of GeSb₂Te₄ are found here."]}, "run_times": ["structure search with the learned potential PET-MAD and D3 (106 atoms): 236 s on 16 vCPUs (AMD EPYC).", "r²SCAN+rVV10 potentials and edges of a bulk crystal in our DFT code, 2 runs (7 to 8 atoms): 7 to 18 s each on 16 vCPUs (AMD EPYC, Intel Xeon).", "HSE06 band edges of a bulk crystal in our DFT code, 2 runs (7 to 8 atoms): 20 to 31 s each on 16 vCPUs (AMD EPYC, Intel Xeon).", "r²SCAN+rVV10 relaxation of a slab in our DFT code, 5 runs (42 to 106 atoms): 52 to 1,377 s each on 16 vCPUs (AMD EPYC, Intel Xeon).", "r²SCAN+rVV10 single point of a slab in our DFT code, 5 runs (42 to 106 atoms): 41 to 580 s each on 16 vCPUs (AMD EPYC, Intel Xeon).", "HSE06 band edges of GeSb₂Te₄, at listed points and over the zone, in our DFT code (7 atoms): 35 s on 16 vCPUs (Intel Xeon).", "HSE06 band edges of GeSb₂Te₄ over the zone, without and with spin–orbit coupling, each started from r²SCAN, in our DFT code (7 atoms): 131 s on 16 vCPUs (Intel Xeon).", "HSE06 band edges of ZnS, at listed points and over the zone, in our DFT code (8 atoms): 13 s on 16 vCPUs (AMD EPYC)."]}